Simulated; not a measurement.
{"material": "I4₁/amd ScVO₄(100) on R-3m NaYS₂(0001)", "family": "junctions of semiconductors and insulators", "design": {"substrate": "NaYS2", "film": "ScVO4", "fit": 1}, "method": "One abrupt interface between two stoichiometric slabs in vacuum, at 0 K, with the film strained to the substrate. Indices are on the axes of each space group's standard setting. Each crystal was relaxed beforehand in r²SCAN+rVV10 in VASP. The learned potential PET-MAD ranked its faces and endings, and with D3 chose the arrangement, and but for magnetic metals and some other magnets set the film's thinning and inner displacements and each slab's far face, which DFT holds as they are. r²SCAN+rVV10 in our DFT code (PAW, 480 eV, dipole correction) relaxed up to 6 Å on each side of the interface, and the same atoms of each slab alone, for up to three pairs of endings. The values are those of the pair with the highest work of separation less the cost of its two cuts, which is the potential's less what the bare slabs gain in DFT. Band edges are those of the unstrained bulk crystals in HSE06, plus any spin–orbit shift from r²SCAN in VASP, lined up by the atoms' potentials in each slab's middle, and followed to the interface along any field there.", "check_against_measurements": {"summary": "The valence offsets were compared with published measurements on 103 pairs, whatever face was measured, and the conduction offsets on 40, many of them derived from measured gaps. They were 0.91 and 0.93 eV off (root mean square). Half of the valence offsets were within 0.38 eV, but 19 missed by over 1 eV, and the worst by 3.9 eV. Sorted afterwards, those with a face that is said to be made neutral by a partly filled plane, or with a warning of a field, did no better than predicting no change, and those with a gap of over 6 eV were about 1.2 eV off. The work and the dipole are unchecked. About a fifth of the library was added after this comparison: most of its magnets, ordered alloys and semimetals, every crystal of over 24 atoms, and those with Pr, Nd or a noble gas.", "properties": {"valence offset": {"bar": "missed, with a mean error in a change of 0.92 eV, against a bar of 0.35 and 1.76 for predicting no change", "least_change_taken_as_resolved": "0.95 eV"}, "conduction offset": {"bar": "missed, with a mean error in a change of 0.70 eV, against a bar of 0.35 and 1.42 for predicting no change", "least_change_taken_as_resolved": "0.95 eV"}}}, "known_limit": "Our DFT code often warns that a k-mesh, which is shifted off Γ, lacks the crystal's symmetry. For 107 bulk crystals with that warning, the HSE06 gaps were within 0.1 eV of VASP's. Its effect on the slabs is untested.", "warnings": ["Nothing tests how far the two crystals would react in time, or whether this interface could be grown. Other faces, endings or oxygen contents can give very different values."], "caution": "Some of these results are doubtful; see the notes after them.", "substrate": {"formula": "NaYS2", "space_group": "R-3m", "lattice_lengths_A": [3.959, 3.959, 19.667], "face": "(0001)", "cells_in_the_ending": 2, "outer_planes_before_relaxing": "Na, S₂ at 1.8 Å", "on_the_relaxed_bare_face": "each element's outermost atom lies at a depth of 0.0 Å for Na, 1.3 Å for S and 2.9 Å for Y", "hse06_gap_eV": 3.18, "r2scan_rvv10_gap_without_spin_orbit_coupling_eV": 2.63, "spin_orbit_coupling_included": true, "bare_ionisation_energy_eV": 3.83, "bare_electron_affinity_eV": 0.65}, "film": {"formula": "ScVO4", "space_group": "I4_1/amd", "lattice_lengths_A": [6.775, 6.775, 6.118], "face": "(100)", "cells_in_the_ending": 1, "outer_planes_before_relaxing": "O₂, Sc₂V₂O₄ at 1.3 Å, O₂ at 2.6 Å", "on_the_relaxed_bare_face": "each element's outermost atom lies at a depth of 0.0 Å for O, 1.1 Å for V and 1.3 Å for Sc", "note": "The lattice lengths are the unstrained crystal's, and the bare levels the strained film's.", "hse06_gap_eV": 4.14, "r2scan_rvv10_gap_without_spin_orbit_coupling_eV": 2.99, "spin_orbit_coupling_included": false, "bare_ionisation_energy_eV": 8.84, "bare_electron_affinity_eV": 4.7}, "fit": "2 cells of ScVO₄(100) on 6 of NaYS₂(0001), with [010] along [1-100], in 81.4 Å² and 216 atoms; the film is strained by +1.2% and −2.9% in the plane and +1.0% along its normal", "values": {"valence_offset_eV": -3.54, "conduction_offset_eV": -2.58, "work_of_separation_J_per_m2": 0.34, "shortest_distance_across_A": 2.37, "interface_dipole_eV": 1.47, "alignment": "staggered (type II), with the lower conduction edge in ScVO₄ and the higher valence edge in NaYS₂"}, "standard_errors": {"valence_offset_eV": 0.2, "conduction_offset_eV": 0.2, "interface_dipole_eV": 0.2}, "definitions": {"valence_offset_eV": "The film's valence edge less the substrate's.", "conduction_offset_eV": "The film's conduction edge less the substrate's.", "work_of_separation_J_per_m2": "The energy to part the interface into two relaxed slabs, with the film still strained.", "shortest_distance_across_A": "The shortest distance between an atom of the substrate and one of the film.", "interface_dipole_eV": "How far joining raises the film's levels against the substrate's, from where a common vacuum level puts them.", "standard_errors": "Rough allowances for tied endings, a field in a slab, charge in r²SCAN's bands or a semimetal's gap on the k-mesh. They aren't statistical, and leave out the method's own error."}, "search": ["the learned potential PET-MAD, with D3's dispersion, relaxed 32 placings, and has a work of separation of 0.57 J/m² for this one", "NaYS₂(0001) is made neutral by a partly filled outer plane, and ends, before relaxing and in 2 cells of its face, in Na, S₂ at 1.8 Å", "ScVO₄ ends, before relaxing and in one cell of its face, in O₂, Sc₂V₂O₄ at 1.3 Å, O₂ at 2.6 Å"], "other_endings": [], "bonding": "shortest distance across 2.37 Å (O–Na, the film's atom first); contacts within 1.17 times their covalent radii and 0.7 Å of both atoms' shortest: O–Na 7.4 per nm² at 2.37–2.64 Å", "structure": {"cell_A": [[-5.938, -3.428, 0.0], [5.938, -10.285, 0.0], [0.0, 0.0, 53.76]], "symbols": "Na S S Y Y S S Na Na S S Y Y S S Na Na S S Y Y S S Na Na S S Y Y S S Na Na S S Y Y S S Na Na S S Y Y S S Na Na S S Y Y S S Na Na S S Y Y S S Na Na S S Y Y S S Na O O Sc Sc V V O O O O O O O O Sc Sc V V O O O O O O O O Sc Sc V V O O O O O O O O Sc Sc V V O O O O O O O O Sc Sc V V O O O O O O O O Sc Sc V V O O O O O O O O Sc Sc V V O O O O O O O O Sc Sc V V O O O O O O O O Sc Sc V V O O O O O O O O Sc Sc V V O O O O O O O O Sc Sc V V O O O O O O O O Sc Sc V V O O O O O O", "substrate_atoms": 72, "positions_from_the_learned_potential_A": [[-0.03, -6.87, 6.81], [-1.97, -7.99, 8.22], [1.96, -8.01, 8.16], [2.0, -5.71, 9.68], [-0.02, -9.15, 9.74], [0.02, -6.84, 11.22], [3.94, -6.87, 11.22], [1.98, -8.0, 13.0], [-1.98, -8.0, 13.0], [-0.0, -9.14, 14.76], [1.98, -5.71, 14.76], [3.96, -6.86, 16.27], [-0.0, -6.86, 16.27], [1.98, -8.0, 17.79], [-1.98, -8.0, 17.79], [1.98, -5.71, 19.55], [-0.0, -9.14, 19.55], [-0.02, -6.86, 21.23], [-1.95, -10.28, 21.24], [-2.0, -8.0, 22.81], [2.0, -7.99, 22.75], [1.97, -5.71, 24.24], [0.0, -9.11, 24.2], [0.22, -6.98, 25.83], [-2.01, -3.45, 6.81], [-3.95, -4.56, 8.22], [-0.02, -4.58, 8.16], [0.02, -2.28, 9.68], [-2.0, -5.73, 9.74], [-1.96, -3.41, 11.22], [1.96, -3.44, 11.22], [-0.0, -4.57, 13.0], [-3.96, -4.57, 13.0], [-1.98, -5.71, 14.76], [-0.0, -2.29, 14.76], [1.98, -3.43, 16.27], [-1.98, -3.43, 16.27], [-0.0, -4.57, 17.79], [-3.96, -4.57, 17.79], [-0.0, -2.29, 19.55], [-1.98, -5.71, 19.55], [-2.01, -3.44, 21.28], [-3.94, -6.82, 21.26], [-3.97, -4.58, 22.88], [0.01, -4.57, 22.77], [-0.01, -2.31, 24.22], [-1.92, -5.74, 24.33], [-1.95, -3.43, 25.81], [1.95, -10.3, 6.81], [0.01, -11.42, 8.22], [3.94, -11.44, 8.16], [3.98, -9.13, 9.68], [1.96, -12.58, 9.74], [2.0, -10.27, 11.22], [5.92, -10.3, 11.22], [3.96, -11.43, 13.0], [-0.0, -11.43, 13.0], [1.98, -12.57, 14.76], [3.96, -9.14, 14.76], [5.94, -10.28, 16.27], [1.98, -10.28, 16.27], [3.96, -11.43, 17.79], [-0.0, -11.43, 17.79], [3.96, -9.14, 19.55], [1.98, -12.57, 19.55], [1.96, -10.31, 21.26], [-5.92, -3.43, 21.29], [-0.03, -11.45, 22.84], [3.96, -11.42, 22.81], [3.92, -9.14, 24.29], [1.98, -12.54, 24.36], [1.83, -10.16, 25.84], [0.74, -11.55, 46.94], [4.22, -10.72, 46.95], [2.1, -7.05, 45.62], [-0.11, -10.08, 45.62], [-1.63, -7.46, 45.8], [3.61, -9.68, 45.8], [0.06, -7.79, 45.84], [1.92, -9.34, 45.84], [-2.18, -9.09, 45.84], [4.16, -8.05, 45.84], [4.11, -10.53, 44.4], [0.84, -11.73, 44.4], [2.3, -7.41, 43.6], [-0.32, -9.71, 43.6], [0.63, -11.35, 42.31], [1.36, -5.77, 42.31], [2.85, -8.35, 42.29], [-0.87, -8.77, 42.29], [4.52, -8.61, 42.28], [-2.54, -8.52, 42.29], [2.25, -9.93, 42.29], [-0.26, -7.19, 42.29], [-0.32, -9.69, 40.98], [2.3, -7.43, 40.98], [0.81, -11.72, 40.2], [4.15, -10.55, 40.2], [2.11, -7.06, 38.88], [-0.12, -10.06, 38.88], [-1.6, -7.48, 38.88], [3.58, -9.64, 38.88], [0.07, -7.76, 38.88], [1.91, -9.36, 38.88], [-2.2, -9.07, 38.88], [4.18, -8.05, 38.88], [4.14, -10.55, 37.56], [0.81, -11.71, 37.56], [2.29, -7.43, 36.78], [-0.31, -9.69, 36.78], [0.62, -11.35, 35.46], [1.36, -5.78, 35.46], [2.85, -8.34, 35.46], [-0.87, -8.78, 35.46], [4.53, -8.62, 35.46], [-2.54, -8.5, 35.46], [2.26, -9.92, 35.46], [-0.28, -7.2, 35.46], [-0.32, -9.69, 34.14], [2.3, -7.43, 34.14], [0.81, -11.72, 33.36], [4.15, -10.55, 33.36], [2.11, -7.08, 32.08], [-0.13, -10.05, 32.08], [-1.6, -7.49, 32.05], [3.58, -9.63, 32.06], [0.07, -7.75, 32.08], [1.92, -9.37, 32.08], [-2.2, -9.07, 32.02], [4.19, -8.04, 32.02], [4.09, -10.59, 30.74], [0.81, -11.67, 30.76], [2.22, -7.53, 29.9], [-0.24, -9.59, 29.92], [0.6, -11.34, 28.79], [1.39, -5.79, 28.75], [2.81, -8.32, 28.5], [-0.83, -8.82, 28.51], [4.5, -8.57, 28.59], [-2.52, -8.56, 28.56], [2.33, -9.97, 28.27], [-0.34, -7.17, 28.26], [-0.2, -9.9, 27.38], [2.2, -7.27, 27.34], [-2.23, -6.41, 46.94], [1.25, -5.58, 46.95], [-0.87, -1.91, 45.62], [-3.08, -4.94, 45.62], [1.34, -12.6, 45.8], [0.64, -4.53, 45.8], [-2.91, -2.65, 45.84], [-1.05, -4.2, 45.84], [-5.15, -3.94, 45.84], [1.19, -2.9, 45.84], [1.15, -5.39, 44.4], [-2.13, -6.59, 44.4], [-0.67, -2.27, 43.6], [-3.29, -4.57, 43.6], [-2.34, -6.21, 42.31], [4.33, -10.91, 42.31], [-0.12, -3.21, 42.29], [-3.83, -3.63, 42.29], [1.55, -3.46, 42.28], [-5.51, -3.37, 42.29], [-0.72, -4.79, 42.29], [-3.23, -2.05, 42.29], [-3.28, -4.55, 40.98], [-0.67, -2.28, 40.98], [-2.16, -6.57, 40.2], [1.18, -5.4, 40.2], [-0.86, -1.92, 38.88], [-3.09, -4.92, 38.88], [1.37, -12.63, 38.88], [0.62, -4.49, 38.88], [-2.89, -2.62, 38.88], [-1.06, -4.22, 38.88], [-5.16, -3.92, 38.88], [1.21, -2.91, 38.88], [1.17, -5.41, 37.56], [-2.16, -6.57, 37.56], [-0.68, -2.29, 36.78], [-3.28, -4.55, 36.78], [-2.35, -6.21, 35.46], [4.33, -10.92, 35.46], [-0.12, -3.2, 35.46], [-3.84, -3.64, 35.46], [1.56, -3.47, 35.46], [-5.51, -3.36, 35.46], [-0.71, -4.78, 35.46], [-3.25, -2.05, 35.46], [-3.28, -4.55, 34.14], [-0.67, -2.28, 34.14], [-2.16, -6.57, 33.36], [1.18, -5.4, 33.36], [-0.86, -1.93, 32.09], [-3.09, -4.91, 32.09], [1.36, -12.64, 32.06], [0.63, -4.49, 32.06], [-2.91, -2.62, 32.05], [-1.04, -4.23, 32.06], [-5.19, -3.93, 32.05], [1.24, -2.91, 32.06], [1.18, -5.44, 30.74], [-2.1, -6.55, 30.72], [-0.59, -2.29, 29.96], [-3.36, -4.57, 29.95], [-2.38, -6.2, 28.72], [4.36, -10.93, 28.76], [-0.12, -3.17, 28.58], [-3.84, -3.67, 28.58], [1.57, -3.51, 28.47], [-5.53, -3.32, 28.5], [-0.69, -4.78, 28.54], [-3.26, -2.06, 28.59], [-3.17, -4.65, 27.4], [-0.81, -2.16, 27.42]], "relaxed_positions_A": [[-0.03, -6.87, 6.81], [-1.97, -7.99, 8.22], [1.96, -8.01, 8.16], [2.0, -5.71, 9.68], [-0.02, -9.15, 9.74], [0.02, -6.84, 11.22], [3.94, -6.87, 11.22], [1.98, -8.0, 13.0], [-1.98, -8.0, 13.0], [0.0, -9.14, 14.76], [1.98, -5.71, 14.76], [3.96, -6.86, 16.27], [0.0, -6.86, 16.27], [1.98, -8.0, 17.79], [-1.98, -8.0, 17.79], [1.98, -5.71, 19.55], [0.0, -9.14, 19.55], [-0.0, -6.85, 21.27], [-1.96, -10.28, 21.29], [-2.0, -7.99, 22.81], [2.01, -7.98, 22.78], [1.99, -5.7, 24.29], [-0.0, -9.11, 24.24], [0.16, -6.96, 25.77], [-2.01, -3.45, 6.81], [-3.95, -4.56, 8.22], [-0.02, -4.58, 8.16], [0.02, -2.28, 9.68], [-2.0, -5.73, 9.74], [-1.96, -3.41, 11.22], [1.96, -3.44, 11.22], [0.0, -4.57, 13.0], [-3.96, -4.57, 13.0], [-1.98, -5.71, 14.76], [0.0, -2.29, 14.76], [1.98, -3.43, 16.27], [-1.98, -3.43, 16.27], [0.0, -4.57, 17.79], [-3.96, -4.57, 17.79], [0.0, -2.29, 19.55], [-1.98, -5.71, 19.55], [-2.01, -3.43, 21.33], [-3.94, -6.82, 21.3], [-3.97, -4.58, 22.9], [0.02, -4.56, 22.8], [0.0, -2.3, 24.29], [-1.92, -5.74, 24.38], [-1.95, -3.43, 25.78], [1.95, -10.3, 6.81], [0.01, -11.42, 8.22], [3.94, -11.44, 8.16], [3.98, -9.13, 9.68], [1.96, -12.58, 9.74], [2.0, -10.27, 11.22], [5.92, -10.3, 11.22], [3.96, -11.43, 13.0], [0.0, -11.43, 13.0], [1.98, -12.57, 14.76], [3.96, -9.14, 14.76], [5.94, -10.28, 16.27], [1.98, -10.28, 16.27], [3.96, -11.43, 17.79], [0.0, -11.43, 17.79], [3.96, -9.14, 19.55], [1.98, -12.57, 19.55], [1.98, -10.31, 21.31], [-5.92, -3.42, 21.34], [-0.02, -11.44, 22.86], [3.97, -11.41, 22.85], [3.94, -9.13, 24.36], [1.97, -12.53, 24.42], [1.86, -10.14, 25.8], [0.73, -11.56, 46.94], [4.22, -10.73, 46.94], [2.1, -7.06, 45.61], [-0.12, -10.1, 45.61], [-1.63, -7.47, 45.79], [3.61, -9.69, 45.79], [0.06, -7.8, 45.83], [1.92, -9.35, 45.83], [-2.18, -9.1, 45.83], [4.16, -8.06, 45.83], [4.11, -10.54, 44.39], [0.84, -11.74, 44.39], [2.3, -7.42, 43.59], [-0.32, -9.72, 43.59], [0.63, -11.36, 42.3], [1.36, -5.78, 42.3], [2.85, -8.36, 42.28], [-0.87, -8.78, 42.28], [4.52, -8.62, 42.28], [-2.54, -8.53, 42.28], [2.24, -9.94, 42.28], [-0.27, -7.2, 42.28], [-0.32, -9.7, 40.98], [2.3, -7.44, 40.98], [0.81, -11.73, 40.19], [4.14, -10.56, 40.2], [2.1, -7.07, 38.87], [-0.13, -10.07, 38.88], [-1.6, -7.49, 38.87], [3.58, -9.65, 38.87], [0.07, -7.77, 38.88], [1.91, -9.37, 38.87], [-2.2, -9.08, 38.87], [4.17, -8.06, 38.87], [4.14, -10.56, 37.55], [0.81, -11.72, 37.55], [2.29, -7.44, 36.77], [-0.31, -9.7, 36.77], [0.62, -11.36, 35.45], [1.36, -5.79, 35.45], [2.85, -8.35, 35.45], [-0.87, -8.79, 35.45], [4.53, -8.63, 35.45], [-2.55, -8.51, 35.45], [2.26, -9.94, 35.45], [-0.28, -7.21, 35.45], [-0.32, -9.7, 34.13], [2.3, -7.44, 34.13], [0.81, -11.73, 33.35], [4.14, -10.56, 33.35], [2.11, -7.08, 32.03], [-0.13, -10.06, 32.03], [-1.6, -7.5, 32.04], [3.58, -9.64, 32.04], [0.07, -7.76, 32.07], [1.91, -9.38, 32.07], [-2.21, -9.08, 32.01], [4.18, -8.05, 32.01], [4.09, -10.6, 30.73], [0.8, -11.68, 30.75], [2.22, -7.54, 29.91], [-0.25, -9.59, 29.92], [0.59, -11.37, 28.74], [1.38, -5.79, 28.73], [2.81, -8.32, 28.51], [-0.84, -8.84, 28.51], [4.5, -8.6, 28.62], [-2.53, -8.56, 28.59], [2.31, -9.98, 28.3], [-0.34, -7.18, 28.28], [-0.23, -9.92, 27.38], [2.2, -7.26, 27.36], [-2.24, -6.42, 46.94], [1.25, -5.59, 46.94], [-0.87, -1.92, 45.61], [-3.08, -4.95, 45.61], [1.34, -12.61, 45.79], [0.64, -4.54, 45.79], [-2.91, -2.66, 45.83], [-1.05, -4.21, 45.83], [-5.15, -3.95, 45.83], [1.19, -2.91, 45.83], [1.14, -5.4, 44.39], [-2.13, -6.6, 44.39], [-0.67, -2.28, 43.59], [-3.29, -4.58, 43.59], [-2.34, -6.22, 42.3], [4.32, -10.92, 42.3], [-0.12, -3.22, 42.28], [-3.84, -3.64, 42.28], [1.55, -3.47, 42.28], [-5.51, -3.38, 42.28], [-0.73, -4.8, 42.28], [-3.23, -2.06, 42.28], [-3.29, -4.56, 40.98], [-0.67, -2.29, 40.98], [-2.16, -6.58, 40.19], [1.17, -5.41, 40.2], [-0.86, -1.93, 38.87], [-3.1, -4.93, 38.88], [1.36, -12.64, 38.87], [0.61, -4.51, 38.87], [-2.9, -2.63, 38.88], [-1.06, -4.23, 38.87], [-5.17, -3.94, 38.87], [1.2, -2.92, 38.87], [1.17, -5.42, 37.55], [-2.16, -6.58, 37.55], [-0.68, -2.3, 36.77], [-3.28, -4.56, 36.77], [-2.35, -6.22, 35.45], [4.33, -10.93, 35.45], [-0.12, -3.21, 35.45], [-3.84, -3.65, 35.45], [1.56, -3.48, 35.45], [-5.52, -3.37, 35.45], [-0.71, -4.79, 35.45], [-3.25, -2.06, 35.45], [-3.29, -4.56, 34.13], [-0.67, -2.29, 34.13], [-2.16, -6.58, 33.35], [1.17, -5.41, 33.35], [-0.87, -1.94, 32.05], [-3.09, -4.92, 32.04], [1.35, -12.65, 32.05], [0.63, -4.49, 32.05], [-2.91, -2.62, 32.05], [-1.05, -4.23, 32.05], [-5.2, -3.94, 32.05], [1.24, -2.92, 32.05], [1.18, -5.46, 30.74], [-2.11, -6.55, 30.71], [-0.59, -2.31, 29.97], [-3.36, -4.56, 29.96], [-2.37, -6.21, 28.68], [4.34, -10.93, 28.71], [-0.13, -3.18, 28.58], [-3.84, -3.68, 28.58], [1.57, -3.51, 28.5], [-5.53, -3.34, 28.52], [-0.68, -4.8, 28.56], [-3.28, -2.06, 28.61], [-3.16, -4.67, 27.41], [-0.82, -2.17, 27.43]], "largest_force_eV_per_A": 0.013}, "notes_on_the_results": {"warnings": ["NaYS₂'s bare levels, and so the dipole, are those of its partly filled plane, and may be far from a real surface's. So may the line-up, where the crystals hardly bond.", "In r²SCAN's narrower gaps the two crystals' bands overlap, so charge that passes between them may make the offsets too small."]}, "run_times": ["structure search with the learned potential PET-MAD and D3 (216 atoms): 542 s on 16 vCPUs (AMD EPYC).", "r²SCAN+rVV10 potentials and edges of a bulk crystal in our DFT code, 2 runs (4 to 12 atoms): 6 to 7 s each on 16 vCPUs (AMD EPYC).", "HSE06 band edges of a bulk crystal in our DFT code, 2 runs (4 to 12 atoms): 6 to 10 s each on 16 vCPUs (AMD EPYC).", "r²SCAN+rVV10 relaxation of a slab in our DFT code, 3 runs (72 to 216 atoms): 81 to 1,203 s each on 16 vCPUs (Intel Xeon).", "r²SCAN+rVV10 single point of a slab in our DFT code, 3 runs (72 to 216 atoms): 47 to 482 s each on 16 vCPUs (Intel Xeon)."]}